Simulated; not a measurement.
{"title": "Ordered monolayers of R–SH (R = biphenyl-4-yl) on bare RuAl(110)", "method": "Plane-wave PAW DFT in VASP 6.6.1, at 0 K with no vibrations. rev-vdW-DF2 relaxed the structures, and r²SCAN+rVV10, optB88-vdW and BEEF-vdW are single points on those. The three vdW-DFs use VASP's recommended PAW datasets at 500 eV, and r²SCAN+rVV10 harder ones at 600 eV. The single points have real-space projectors, a dipole correction and on a metal a finer mesh of k-points than the relaxations. Smearing is Gaussian, of 0.15 eV on a metal and otherwise 0.03, and energies are extrapolated to none. At each density, rigid molecules with extended chains were packed from random starts, the learned potential PET-MAD-S with D3 relaxed and varied the best of those, and DFT relaxed the lowest few. The free molecule is the lowest of up to four conformers, with its chain extended. Where a layer seemed to lie too high it had a further start, which was built from a like layer with another tail or on a like face, or came from a longer search on the potential.", "known_errors": "This kind of calculation missed our marks against measured monolayers, each of which was compared at its measured density, or else at the one with the lowest energy per molecule. For 33 layers the change of work function was off by 0.5 to 0.6 eV (69 to 87%, by the functional), mostly too negative, which is about as poor as guessing one value. Only 8 of those were measured from a clean face, and there rev-vdW-DF2 was off by 0.4 eV (56%). The tilts of 22 were off by 23° (109%), mostly too large. The thicknesses of 13 were off by 18%, and the densities of 18 by 19%, both mostly too small. The energies are unchecked. A second, harder search of 55 random layers found a packing over 0.1 eV lower for 3 of them, by up to 0.3 eV (16%). It moved their changes of work function, which depend strongly on the packing, by about 0.14 eV (12%) on average, and by up to 1.6 eV. Finer k-points moved 16 layers' energies by at most 0.02 eV (0.3% on average). The layer is a perfect crystal with at most three molecules in its cell, on a flat face. So small a cell can space the heads unevenly, which overstates a layer's crowding. A real layer has disordered chains, domains and pinholes, and may rebuild the face, as thiolates do on Cu, Ag and Au by binding adatoms. The search started from the stated form of the head, with acidic protons free to move, so another form may be lower. No barrier to forming the layer, or to its falling apart, was calculated. The energies leave out the entropy that a gas loses on binding, and any solvent, so they don't by themselves say which density forms. ", "face": {"name": "bare RuAl(110)", "made": "The slab was cut from the bulk crystal, with 4 atomic layers. The lowest 2 are held at the bulk's places. It keeps the lattice constants of r²SCAN+rVV10, and was relaxed again in each layer's own cell.", "caveat": "In r²SCAN+rVV10 this slab is slightly lower with weak magnetic moments, which may be an artefact of the functional."}, "molecule": {"formula": "C₁₂H₁₀S", "smiles": "Sc1ccc(cc1)c1ccccc1", "R": "biphenyl-4-yl"}, "equation": "R–SH → RS* + ½ H₂", "notation": "* marks what is on the face, and a negative energy is downhill from the clean face and the gas. A tilt is from the face's normal, and the thickness runs from the clean face's highest atom to each molecule's highest, both other than H, and is averaged over the cell's molecules. The change of work function is that of the vacuum level over the face, against that under the slab.", "layers": [{"molecules_per_nm²": 3.99, "area_per_molecule_Å²": 25.1, "molecules_in_the_cell": 2, "k_points": "5×7", "energy_of_the_equation_per_molecule_eV": {"rev-vdW-DF2": -2.73, "r²SCAN+rVV10": -2.9, "optB88-vdW": -2.9, "BEEF-vdW": -2.12}, "energy_per_area_in_rev-vdW-DF2_eV_per_nm²": -10.9, "change_of_work_function_eV": {"rev-vdW-DF2": -1.24, "r²SCAN+rVV10": -1.28, "optB88-vdW": -1.19, "BEEF-vdW": -1.12}, "work_function_of_the_clean_slab_eV": {"rev-vdW-DF2": 4.94, "r²SCAN+rVV10": 4.81, "optB88-vdW": 4.91, "BEEF-vdW": 4.91}, "tilt_of_each_tail_degrees": [33, 35], "thickness_Å": 9.1, "each_molecule's_bonds_to_the_face_Å": ["S–Ru 2.30, S–Ru 2.31", "S–Ru 2.32, S–Ru 2.33, S–Al 2.70"], "packings_relaxed_with_the_potential": 77, "DFT's_other_packings_above_it_eV_per_molecule": [0.05, 0.15]}, {"molecules_per_nm²": 3.19, "area_per_molecule_Å²": 31.3, "molecules_in_the_cell": 2, "k_points": "5×6", "energy_of_the_equation_per_molecule_eV": {"rev-vdW-DF2": -2.86, "r²SCAN+rVV10": -3.01, "optB88-vdW": -2.92, "BEEF-vdW": -2.04}, "energy_per_area_in_rev-vdW-DF2_eV_per_nm²": -9.1, "change_of_work_function_eV": {"rev-vdW-DF2": -1.15, "r²SCAN+rVV10": -1.17, "optB88-vdW": -1.11, "BEEF-vdW": -1.03}, "work_function_of_the_clean_slab_eV": {"rev-vdW-DF2": 4.95, "r²SCAN+rVV10": 4.81, "optB88-vdW": 4.92, "BEEF-vdW": 4.91}, "tilt_of_each_tail_degrees": [50, 45], "thickness_Å": 7.5, "each_molecule's_bonds_to_the_face_Å": ["S–Ru 2.32, S–Ru 2.36", "C–Al 2.20, C–Ru 2.26, C–Ru 2.26, S–Ru 2.33, C–Ru 2.40, S–Al 2.40, S–Ru 2.43"], "packings_relaxed_with_the_potential": 80, "DFT's_other_packings_above_it_eV_per_molecule": [0.04, 0.07, 0.12], "doubts": ["Some of these results are doubtful; see the notes after them."], "notes_on_the_results": {"doubts": ["A ring has leant over, and binds the metal through its own carbons, so its values are unlike an upright layer's, which in BEEF-vdW is often the lower."]}}], "between_the_densities": {"molecules_per_nm²_with_the_lowest_energy_per_molecule": {"rev-vdW-DF2": 3.19, "r²SCAN+rVV10": 3.19, "optB88-vdW": 3.19, "BEEF-vdW": 3.99}, "one_density_is_within_0.05_eV_of_the_lowest_in_every_method": false, "energy_of_each_added_molecule_eV": {"from 3.19 to 3.99 per nm²": {"rev-vdW-DF2": -2.2, "r²SCAN+rVV10": -2.4, "optB88-vdW": -2.8, "BEEF-vdW": -2.4}}, "note": "An added molecule's energy is a small difference between two layers, which magnifies their errors several times."}, "structure_of_one_layer": {"molecules_per_nm²": 3.99, "cell_Å": [[2.977, 8.42, 0.0], [-5.954, 0.0, 0.0], [0.0, 0.0, 36.0]], "atoms_Å": ["Ru 0.00 6.31 1.00 held", "Al -4.47 0.00 1.00 held", "Ru 0.00 0.00 3.10 held", "Al -4.47 2.10 3.10 held", "Ru -0.01 2.10 5.20", "Al 1.49 4.21 5.25", "Ru -0.01 4.21 7.41", "Al 1.49 6.37 7.31", "Ru -2.98 2.10 1.00 held", "Al 1.49 4.21 1.00 held", "Ru 0.00 4.21 3.10 held", "Al 1.49 6.31 3.10 held", "Ru 0.00 6.30 5.22", "Al -1.49 -0.00 5.17", "Ru -2.96 0.04 7.43", "Al -1.49 2.13 7.36", "Ru -2.98 6.31 1.00 held", "Al -1.49 0.00 1.00 held", "Ru -2.98 0.00 3.10 held", "Al -1.49 2.10 3.10 held", "Ru -2.97 2.10 5.21", "Al -1.49 4.20 5.18", "Ru -2.97 4.24 7.44", "Al -1.48 6.28 7.29", "Ru 0.00 2.10 1.00 held", "Al -1.49 4.21 1.00 held", "Ru -2.98 4.21 3.10 held", "Al -1.49 6.31 3.10 held", "Ru -2.98 6.31 5.22", "Al -4.46 -0.01 5.25", "Ru -0.02 0.04 7.41", "Al -4.46 2.11 7.21", "S -4.48 4.22 9.18", "C -4.73 5.43 10.46", "C -3.68 6.17 11.02", "C -3.89 6.94 12.17", "C -5.14 6.96 12.82", "C -6.19 6.22 12.22", "C -5.99 5.49 11.06", "C -5.36 7.72 14.07", "C -6.60 7.66 14.75", "C -6.82 8.36 15.93", "C -5.81 9.15 16.48", "C -4.58 9.22 15.83", "C -4.36 8.52 14.64", "H -2.69 6.16 10.55", "H -3.06 7.52 12.56", "H -7.19 6.22 12.66", "H -6.82 4.92 10.60", "H -7.41 7.04 14.36", "H -7.79 8.28 16.42", "H -5.98 9.71 17.41", "H -3.78 9.83 16.25", "H -3.39 8.62 14.16", "S -1.51 8.21 9.17", "C -1.50 9.42 10.49", "C -0.32 9.60 11.21", "C -0.31 10.42 12.34", "C -1.48 11.07 12.77", "C -2.66 10.87 12.02", "C -2.68 10.06 10.89", "C -1.47 11.92 13.98", "C -2.60 12.01 14.80", "C -2.59 12.78 15.97", "C -1.44 13.49 16.32", "C -0.31 13.42 15.51", "C -0.33 12.65 14.35", "H 0.58 9.07 10.90", "H 0.60 10.51 12.93", "H -3.57 11.41 12.30", "H -3.58 9.94 10.30", "H -3.50 11.44 14.55", "H -3.48 12.82 16.60", "H -1.43 14.11 17.23", "H 0.58 13.99 15.77", "H 0.56 12.63 13.70"]}, "run_times": ["rev-vdW-DF2 relaxation of a molecule in VASP, with the learned potential PET-MAD-S choosing the steps (23 atoms): 359 s on 32 vCPUs (AMD EPYC).", "single points of a molecule in VASP, in rev-vdW-DF2, optB88-vdW, BEEF-vdW (23 atoms): 350 s on 32 vCPUs (AMD EPYC).", "single points of a molecule in VASP, in r²SCAN+rVV10 (23 atoms): 216 s on 32 vCPUs (Intel Xeon).", "rev-vdW-DF2 relaxation of a molecule in VASP, with the learned potential PET-MAD-S choosing the steps (2 atoms): 160 s on 8 vCPUs (AMD EPYC).", "single points of a molecule in VASP, in rev-vdW-DF2, optB88-vdW, BEEF-vdW (2 atoms): 206 s on 8 vCPUs (AMD EPYC).", "single points of a molecule in VASP, in r²SCAN+rVV10 (2 atoms): 183 s on 8 vCPUs (AMD EPYC).", "search over packings with the learned potential PET-MAD-S and D3, 3 runs (76 to 84 atoms): 414 to 590 s each on 32 vCPUs (AMD EPYC, Intel Xeon).", "rev-vdW-DF2 relaxation in VASP, with the learned potential PET-MAD-S choosing the steps, 8 runs (76 to 84 atoms): 1,342 to 5,411 s each on 32 vCPUs (AMD EPYC, Intel Xeon).", "rev-vdW-DF2 relaxation in VASP, with the learned potential PET-MAD-S choosing the steps, 7 runs (32 to 40 atoms): 1,282 to 2,219 s each on 16 vCPUs (AMD EPYC, Intel Xeon).", "single points in VASP, in rev-vdW-DF2, optB88-vdW, BEEF-vdW, 5 runs (76 to 84 atoms): 1,652 to 3,685 s each on 32 vCPUs (AMD EPYC).", "single points in VASP, in rev-vdW-DF2, optB88-vdW, BEEF-vdW, 5 runs (32 to 40 atoms): 2,535 to 4,123 s each on 16 vCPUs (AMD EPYC, Intel Xeon).", "single points in VASP, in r²SCAN+rVV10, 4 runs (32 to 84 atoms): 3,800 to 5,075 s each on 32 vCPUs (AMD EPYC, Intel Xeon).", "single points in VASP, in rev-vdW-DF2, with spin, 2 runs (76 to 84 atoms): 804 to 1,520 s each on 32 vCPUs (AMD EPYC, Intel Xeon)."]}